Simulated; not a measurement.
{"formula": "SrAu3Ga3", "space_group": "Pmmn", "property": "orbital make-up of the electronic states", "method": {"name": "r²SCAN, with Löwdin's projections of the states", "program": "our DFT code", "known_error": "In our tests on 61 crystals, our DFT code and VASP agreed within 0.05 eV on a centre and 1 point on a share nine times in ten, but another choice of orbitals often changes a share by 10 to 60% of itself, and typically moves a centre by 0.1 eV, or by 0.3 for an early metal's d and 0.7 for a metal's p."}, "notes": ["Our DFT code projects the states on free atoms' orbitals, made orthogonal by Löwdin's method, and our own script averages over energy, so counts and shares are approximate.", "A shell's centre is the mean energy of the middle 80% of its filled states, over all its element's atoms, and its marks are the means around their 10% and 90% points. Its count includes its share of the bonds, so a formally empty shell has one too.", "Energies are from the Fermi level, and states are counted down to −12 eV, or −17 for Ga 4s and Ga 4p. A shell may have gaps between its marks, so its centre is a mean and needn't be a level. Weight in a distant band can pull a mark far out, and the centre too.", "Densities of states are of both spins, and are converged to about 5%, except beside narrow peaks and in dips. Those at the Fermi level are averaged over about 0.1 eV, so beside a steep edge they take in its tail.", "The rest of the states lies in shells that aren't named, such as most elements' outer s, or in no orbital, as between the atoms. Most metals' empty p shells aren't projected on, so their neighbours' counts and shares take in part of that weight.", "The empty d shell of Sr is projected on for the shares, and not for the counts.", "The d shell of Sr is wide enough to take in part of the neighbours' states, so its weight at the Fermi level can be too high.", "These states are calculated without spin–orbit coupling, which would split Au 5d."], "structure": {"origin_choice": 2, "cell": {"a": 4.436, "b": 7.248, "c": 8.738}, "sites": [["Sr", "2a", 0.25, 0.25, 0.2459], ["Au", "2b", 0.25, 0.75, 0.4417], ["Au", "4e", 0.25, 0.0308, 0.8996], ["Ga", "2b", 0.25, 0.75, 0.1136], ["Ga", "4e", 0.25, 0.0575, 0.6083]], "relaxed_in": "r²SCAN", "starting_structure": "a guess, made by putting other elements into another crystal's structure, and relaxing or resizing it with learned potentials"}, "values": {"filled_shells": {"Au 5d": {"electrons_per_atom": 9.6, "centre_eV": -5.02, "lower_mark_eV": -6.3, "upper_mark_eV": -3.6}, "Ga 4s": {"electrons_per_atom": 1.4, "centre_eV": -6.22, "lower_mark_eV": -9.3, "upper_mark_eV": -1.2}, "Ga 4p": {"electrons_per_atom": 2.3, "centre_eV": -3.44, "lower_mark_eV": -7.5, "upper_mark_eV": -0.5}}, "states_at_the_fermi_level_per_eV_per_atom": 0.34, "mean_states_per_eV_per_atom_in_ranges_from_the_fermi_level": {"−1.5 to 0 eV": 0.37, "−0.3 to 0 eV": 0.35, "0 to 0.3 eV": 0.3, "0 to 1.5 eV": 0.29}, "shares_at_the_fermi_level_percent": {"Ga 4p": 47, "Sr 4d": 14, "Ga 4s": 13, "Au 5d": 11, "the rest": 14}, "states_at_the_fermi_level_per_eV_per_atom_of_its_element": {"Sr 4d": 0.34, "Au 5d": 0.089, "Ga 4s": 0.1, "Ga 4p": 0.37}}, "ground_state": {"method": "r²SCAN", "program": "our DFT code", "energy_above_hull_meV_per_atom": 0, "magnetic_order": "none"}, "notes_on_the_results": {"notes": ["Within 1.5 eV of the Fermi level the density of states, per eV and atom and averaged over about 0.1 eV, is highest (0.42) at −0.60 eV. Within 1.5 eV of the Fermi level it is lowest (0.24) at +1.45 eV."]}, "run_times": {"this_property": ["Our DFT code, r²SCAN single point with density of states, 2 runs (14 atoms, 160 k-points, 1,080-point k-mesh for the density of states): 38 to 44 s each on 16 vCPUs (AMD EPYC).", "Of these, the runs added for the analysis of the shells (methods run: r²SCAN) used 12 vCPU-minutes.", "Of these, the runs added for the analysis of the Fermi level (methods run: r²SCAN) used 10 vCPU-minutes.", "A calculation may also rest on runs that weren't added for it."]}}